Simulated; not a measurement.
{"solid": "CuBr2", "about": "A crystal that was tested as a rival to conductors in their atomic layer deposition. It may be unstable, or no solid at these temperatures. It was relaxed from a database's structure, with no shaking. No other forms were searched, so this needn't be the lowest or the usual one.", "method": "Plane-wave PAW DFT, with no Hubbard U or spin–orbit coupling. rev-vdW-DF2 made the structures, and the other functionals are single points on those. Each energy had a search for lower electronic states, and is extrapolated to no smearing. optB88-vdW is close kin to rev-vdW-DF2, so their agreement shows little, and RPBE has no dispersion, which leaves layered and molecular crystals strained or unbound. Every functional's thermal terms come from rev-vdW-DF2's harmonic phonons (by phonopy), at a fixed volume, with no electronic, magnetic or configurational entropy. Melting, sublimation and other changes of phase are ignored.", "lab_check": "This sort of solid hasn't been checked against measurements here.", "formation_in_eV_an_atom": {"from": "solid Cu and Br₂ as an ideal gas at 1 bar", "static_energy": {"rev-vdW-DF2": -0.508, "r²SCAN+rVV10": -0.619, "optB88-vdW": -0.572, "RPBE": -0.281}, "agreement_on_that": "The methods agree on the sign, and range over 0.34 eV an atom, or 68% of their mean.", "enthalpy_at_298_K": {"rev-vdW-DF2": -0.496, "r²SCAN+rVV10": -0.607, "optB88-vdW": -0.56, "RPBE": -0.269}, "free_energy_at_200_°C": {"rev-vdW-DF2": -0.283, "r²SCAN+rVV10": -0.394, "optB88-vdW": -0.347, "RPBE": -0.055}, "free_energy_at_300_°C": {"rev-vdW-DF2": -0.24, "r²SCAN+rVV10": -0.351, "optB88-vdW": -0.303, "RPBE": -0.012}, "free_energy_at_400_°C": {"rev-vdW-DF2": -0.198, "r²SCAN+rVV10": -0.308, "optB88-vdW": -0.261, "RPBE": 0.03}}, "in_rev-vdW-DF2": {"space_group": "C2/m (12)", "volume_in_Å³_an_atom": 25.38, "shortest_distances_in_Å": {"Br–Br": 3.366, "Br–Cu": 2.424}, "structure": {"cell": {"a_Å": 4.05, "b_Å": 4.05, "c_Å": 6.812, "alpha": 115.717, "beta": 115.717, "gamma": 51.004}, "fractional_positions": "Cu 0.0000 0.0000 0.0000; Br 0.5019 0.5019 0.2480; Br 0.4981 0.4981 0.7520"}, "phonons": {"atoms_in_the_supercell": 24, "highest_in_cm⁻¹_with_no_LO–TO_splitting": 230, "zero_point_energy_in_eV_an_atom": 0.019, "entropy_at_298_K_in_J/K_a_mole_of_formula_units": 146.7}}, "Kohn–Sham_gap_in_eV_on_the_k-mesh,_which_can_miss_the_band_edges_or_a_crossing": {"rev-vdW-DF2": 0.0, "r²SCAN+rVV10": 0.05, "optB88-vdW": 0.0, "RPBE": 0.0}, "moments_in_μB": {"r²SCAN+rVV10": {"largest_on_an_atom": 0.5, "net_a_formula_unit": 0.99}}, "doubts": ["Only collinear magnetic orders that fit this cell were searched. Without a U these functionals describe such a salt's open d shells poorly.", "Some of these results are doubtful; see the notes after them."], "notes_on_the_results": {"doubts": ["3.9% of its modes are imaginary, down to 67i cm⁻¹, so either this structure would distort or the supercell or its k-mesh is too small. They count as 50 cm⁻¹, which makes its entropy doubtful."]}, "run_times": ["rev-vdW-DF2 relaxation of a crystal (3 atoms): 6 s on 16 vCPUs (AMD EPYC).", "rev-vdW-DF2 single point, with a search for lower electronic states (3 atoms): 9 s on 16 vCPUs (AMD EPYC).", "r²SCAN+rVV10 single point, with a search for lower electronic states (3 atoms): 11 s on 16 vCPUs (AMD EPYC).", "optB88-vdW single point, with a search for lower electronic states (3 atoms): 9 s on 16 vCPUs (AMD EPYC).", "RPBE single point, with a search for lower electronic states (3 atoms): 9 s on 16 vCPUs (AMD EPYC).", "rev-vdW-DF2 forces for phonopy's finite displacements, in the DFT code (24 atoms): 30 s on 16 vCPUs (AMD EPYC)."]}